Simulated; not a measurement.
{"property": "nucleation of a metal on a surface: a small cluster", "metal": "Ta", "atoms": 2, "substrate": "4H-SiC(0001), with one H on each top Si atom", "series": ["Ta clusters on 4H-SiC(0001), with one H on each top Si atom, by the number of atoms", "Clusters of 2 atoms on 4H-SiC(0001), with one H on each top Si atom, by the metal", "Clusters of 2 Ta atoms, by the substrate"], "slab": "The slab was cut from the bulk crystal, with 4 bilayers and an H-capped back. The lowest bilayer and its H are held. Its cell has 120 atoms. It ends on a hexagonally stacked bilayer, which is one of this polytype's two sorts of terrace.", "method": "Plane-wave PAW DFT, with a dipole correction, a 2×2 k-mesh and 0.03 eV of Gaussian smearing, from which the energies are extrapolated to none. r²SCAN+rVV10 (cutoff 510 eV) chose the structures. PBEsol (510 eV) and rev-vdW-DF2 (510 eV) relaxed those again wherever they give a value, with no wider search. All are on r²SCAN+rVV10's lattice. HSE06+D3(BJ) (510 eV) gives single points on r²SCAN+rVV10's structures. In the DFT code each final energy had a search for lower electronic states with collinear spins, which doesn't try every magnetic order. There is no spin–orbit, zero-point or thermal term, and no vibrations were calculated. The free atom is in each method's lowest state, which needn't be the real atom's.", "search": "The learned potentials PET-MAD-S v1.6.0 and PET-OMat-S v1.0.0 (with D3) and a third one relaxed 430 random, grown and altered starts, and any that split or came within 4.3 Å of its periodic image was dropped. r²SCAN+rVV10 at 450 eV on a 1×1 k-mesh shifted off Γ began to relax 8 of their low structures, and went on with 3, of which 1 had the full settings. A potential also chose some of the relaxations' steps, but every structure here ends on DFT's own forces (at most 0.06 eV/Å, or 0.08 in the other relaxed methods).", "definitions": "On the learned potentials most of this metal's clusters break bonds of this surface, so flat and heaped ones aren't compared. The energies are of the lowest structure that was met by relaxing clusters onto the surface, and include any reaction, so the binding against free atoms is only a lower bound. A positive binding is a gain.", "known_errors": "This method missed our own marks against measurements. In r²SCAN+rVV10, dimers' binding on metals had a median error of 47% (0.09 eV; always guessing the measured median gives 34%), too strong in 6 of 14, with the right sign in 10 of 11 changes over 0.1 eV. Lone atoms' binding, nearly all on metals, had a median error of 26% (0.53 eV; always guessing the measured median gives 15%), too strong in 21 of 26, with the right sign in 48 of 62 changes over 0.1 eV. Whether the flat cluster of six is the lower gave the observed wetting in 50 of 59 pairs, and wrongly said 'wets' in 9 and 'does not wet' in 0, while guessing that metals alone are wetted gets 50. No nitride, silica or passivated face was among these. A search of twice the effort from another seed, on 5 random pairs of this sort, ended over 0.1 eV lower for 3 of 10 structures and as much higher for 1 (by at most 0.6 eV, or 4% of that one's binding against free atoms).", "doubts": ["Some of these results are doubtful; see the notes after them."], "energies_eV": {"binding per atom, against lone adatoms": {"r²SCAN+rVV10": 1.16, "PBEsol": 1.27, "rev-vdW-DF2": 1.28, "HSE06+D3(BJ)": 1.06}, "energy per atom over the bulk metal": {"r²SCAN+rVV10": 3.39, "PBEsol": 3.1, "rev-vdW-DF2": 3.23}, "binding per atom, against free atoms": {"r²SCAN+rVV10": 4.92, "PBEsol": 5.84, "rev-vdW-DF2": 5.03, "HSE06+D3(BJ)": 5.0}}, "agreement_on_the_sign": {"binding per atom, against lone adatoms": "all 4 methods agree"}, "structures_in_r²SCAN+rVV10": {"surface_cell_ang": [[10.65, 0.0], [-5.33, 9.22]], "lowest": {"shape": "a line", "distances_between_neighbours_ang": [2.45], "each_atom's_nearest_in_the_slab_ang": ["H 1.82, H 1.89, Si 2.49, Si 2.51, C 2.62", "H 1.78, H 1.90, Si 2.45, C 2.53, Si 2.67"], "heights_over_the_clean_slab's_highest_atom_but_H_ang": [1.94, 1.92], "slab_bonds_parted": {"H–Si": 3}, "largest_move_of_a_slab_atom_but_H_ang": 0.09, "bader_charge_e": 2.27, "atoms'_Hirshfeld_moments_muB": [0.0, 0.0], "moment_of_the_cell_muB": 0.0, "highest_filled_and_lowest_empty_level_on_the_mesh_from_the_vacuum_eV": [-4.96, -3.8], "binding_within_the_cluster_lifted_off_and_frozen_eV": 3.59, "binding_of_that_frozen_cluster_to_the_slab_eV": 6.24, "distance_to_its_periodic_image_ang": 8.5, "atoms_from_its_middle_ang": ["Ta 1.03 -0.66 0.01", "Ta -1.03 0.66 -0.01"], "nearest_slab_atoms_ang": ["H -1.00 1.92 1.26", "H 0.76 1.06 0.51", "H -0.09 -0.50 1.52", "H -3.07 0.33 -0.43", "H 2.08 -2.54 -0.43", "Si -0.39 2.10 -1.89", "Si -0.45 -1.07 -1.95", "Si 2.21 0.55 -1.85", "C -1.36 0.50 -2.52", "C 1.34 -1.03 -2.57", "Si -3.14 0.49 -2.00", "Si 2.20 -2.57 -1.99"]}}, "states_in_HSE06+D3(BJ)": {"lowest": {"moment_of_the_cell_muB": 0.0, "highest_filled_and_lowest_empty_level_on_the_mesh_from_the_vacuum_eV": [-5.15, -3.54]}, "clean slab": {"band_edges_from_the_vacuum_on_a_3x3_mesh_through_Gamma_eV": [-6.5, -3.08]}}, "lone_adatom": {"binding_against_the_free_atom_eV": {"r²SCAN+rVV10": 3.75, "PBEsol": 4.57, "rev-vdW-DF2": 3.75, "HSE06+D3(BJ)": 3.94}, "in_r²SCAN+rVV10": {"each_atom's_nearest_in_the_slab_ang": ["H 1.75, H 1.80, H 1.87, Si 2.50, C 2.52, Si 2.52, Si 2.70"], "heights_over_the_clean_slab's_highest_atom_but_H_ang": [1.87], "slab_bonds_parted": {"H–Si": 2}, "largest_move_of_a_slab_atom_but_H_ang": 0.06, "bader_charge_e": 1.37, "atoms'_Hirshfeld_moments_muB": [0.8], "moment_of_the_cell_muB": 1.0, "highest_filled_and_lowest_empty_level_on_the_mesh_from_the_vacuum_eV": [-5.25, -3.67]}}, "free_atom's_unpaired_electrons": {"r²SCAN+rVV10": 3.0, "PBEsol": 3.0, "rev-vdW-DF2": 3.0, "HSE06+D3(BJ)": 3.0}, "bulk_metal_cohesive_energy_eV": {"r²SCAN+rVV10": 8.3, "PBEsol": 8.93, "rev-vdW-DF2": 8.26}, "clean_slab_in_r²SCAN+rVV10": {"band_edges_from_the_vacuum_on_a_3x3_mesh_through_Gamma_eV": [-6.13, -3.29]}, "notes_on_the_results": {"doubts": ["On the learned potentials, bonds of the slab parted under 94% of the clusters of four that were let down on it. Such structures are many, so a lower one may well have been missed, for the lone adatom too."]}, "run_times": ["relaxations with a learned potential, and not DFT, 3 runs (121 to 122 atoms): 11 to 17 s each on one shared H100.", "search for a cluster's structures on the learned potential PET-MAD-S v1.6.0, 2 runs (121 to 122 atoms): 590 to 1,182 s each on 8 vCPUs (AMD EPYC, Intel Xeon).", "search for a cluster's structures on the learned potential PET-OMat-S v1.0.0, 2 runs (121 to 122 atoms): 605 to 612 s each on 8 vCPUs (AMD EPYC, Intel Xeon).", "r²SCAN+rVV10 points of a first look at a cluster, in the DFT code, 11 runs (121 to 122 atoms): 69 to 503 s each on 8 vCPUs (AMD EPYC, AMD EPYC 9755, Intel Xeon).", "r²SCAN+rVV10 points of a first look at a cluster (first steps chosen on PET-MAD-S v1.6.0, corrected to them), in the DFT code, 2 runs (121 to 122 atoms): 129 to 438 s each on 8 vCPUs (AMD EPYC, AMD EPYC 9755).", "r²SCAN+rVV10 points of a first look at a cluster (first steps chosen on PET-OMat-S v1.0.0, corrected to them), in the DFT code, 3 runs (121 to 122 atoms): 91 to 242 s each on 8 vCPUs (AMD EPYC, AMD EPYC 9755).", "r²SCAN+rVV10 points that relax a cluster (first steps chosen on PET-MAD-S v1.6.0, corrected to them), in the DFT code (122 atoms): 432 s on 8 vCPUs (AMD EPYC).", "r²SCAN+rVV10 points that relax a cluster, in the DFT code, 3 runs (121 to 122 atoms): 25 to 307 s each on 8 vCPUs (AMD EPYC).", "r²SCAN+rVV10 points that relax a cluster (first steps chosen on PET-OMat-S v1.0.0, corrected to them), in the DFT code (122 atoms): 375 s on 8 vCPUs (AMD EPYC).", "r²SCAN+rVV10 points that relax a cluster, with the search for lower states (first steps chosen on PET-MAD-S v1.6.0, corrected to them), in the DFT code (122 atoms): 245 s on 16 vCPUs (AMD EPYC).", "PBEsol points that relax a cluster, with the search for lower states (first steps chosen on PET-MAD-S v1.6.0, corrected to them), in the DFT code (122 atoms): 129 s on 16 vCPUs (Intel Xeon).", "rev-vdW-DF2 points that relax a cluster, with the search for lower states (first steps chosen on PET-MAD-S v1.6.0, corrected to them), in the DFT code (122 atoms): 146 s on 16 vCPUs (Intel Xeon 6975P-C).", "HSE06+D3(BJ) single point of a cluster on its slab, with the search for lower states, in the DFT code, 2 runs (121 to 122 atoms): 1,202 to 1,891 s each on 32 vCPUs (AMD EPYC 9755, Intel Xeon).", "r²SCAN+rVV10 single points of a cluster lifted off its slab, with the search for lower states, in the DFT code (2 atoms): 102 s on 8 vCPUs (AMD EPYC 9755).", "r²SCAN+rVV10 relaxation of a clean slab (120 atoms): 79 s on 16 vCPUs (AMD EPYC).", "test of whether clusters break a slab's bonds, on the learned potential PET-MAD-S v1.6.0 (124 atoms): 349 s on 4 vCPUs (AMD EPYC).", "test of whether clusters break a slab's bonds, on the learned potential PET-OMat-S v1.0.0 (124 atoms): 307 s on 4 vCPUs (AMD EPYC).", "drawing of a cluster's random starts, 5 runs (121 to 123 atoms): 2 to 4 s each on 4 vCPUs (AMD EPYC).", "r²SCAN+rVV10 points that relax a cluster, with the search for lower states, in the DFT code (121 atoms): 118 s on 16 vCPUs (AMD EPYC).", "PBEsol relaxation of a clean slab, 2 runs (120 atoms): 12 to 90 s each on 16 vCPUs (AMD EPYC).", "PBEsol points that relax a cluster, with the search for lower states, in the DFT code (121 atoms): 1,019 s on 16 vCPUs (Intel Xeon).", "rev-vdW-DF2 relaxation of a clean slab, 2 runs (120 atoms): 23 to 136 s each on 16 vCPUs (AMD EPYC).", "rev-vdW-DF2 points that relax a cluster, with the search for lower states, in the DFT code (121 atoms): 168 s on 16 vCPUs (Intel Xeon).", "r²SCAN+rVV10 single point of a clean slab, with the search for lower states, in the DFT code (120 atoms): 78 s on 16 vCPUs (AMD EPYC).", "r²SCAN+rVV10 states of a free atom in the DFT code (1 atoms): 64 s on 8 vCPUs (AMD EPYC).", "r²SCAN+rVV10 relaxation of a bulk metal in the DFT code (1 atoms): 15 s on 8 vCPUs (AMD EPYC).", "r²SCAN+rVV10 single point of a clean slab, for its band edges, in the DFT code (120 atoms): 10 s on one H200.", "PBEsol single point of a clean slab, with the search for lower states, in the DFT code (120 atoms): 57 s on 16 vCPUs (AMD EPYC).", "PBEsol states of a free atom in the DFT code (1 atoms): 22 s on 8 vCPUs (AMD EPYC).", "PBEsol relaxation of a bulk metal in the DFT code (1 atoms): 12 s on 8 vCPUs (AMD EPYC).", "rev-vdW-DF2 single point of a clean slab, with the search for lower states, in the DFT code (120 atoms): 67 s on 16 vCPUs (AMD EPYC).", "rev-vdW-DF2 states of a free atom in the DFT code (1 atoms): 44 s on 8 vCPUs (AMD EPYC).", "rev-vdW-DF2 relaxation of a bulk metal in the DFT code (1 atoms): 13 s on 8 vCPUs (AMD EPYC).", "HSE06+D3(BJ) single point of a clean slab, with the search for lower states, in the DFT code (120 atoms): 38 s on one H200.", "HSE06+D3(BJ) states of a free atom in the DFT code (1 atoms): 63 s on 8 vCPUs (AMD EPYC).", "HSE06+D3(BJ) single point of a clean slab, for its band edges, in the DFT code (120 atoms): 13 s on one H200."]}